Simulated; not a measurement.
{"property": "nucleation of a metal on a surface: a small cluster, flat against heaped", "metal": "Ag", "atoms": 5, "substrate": "Si(100)-(2×1), with one H on each dimer atom", "series": ["Ag clusters on Si(100)-(2×1), with one H on each dimer atom, by the number of atoms", "Clusters of 5 atoms on Si(100)-(2×1), with one H on each dimer atom, by the metal", "Clusters of 5 Ag atoms, by the substrate"], "slab": "The slab was cut from the bulk crystal, with 7 atomic layers and an H-capped back. The lowest 2 layers and their H are held. Its cell has 80 atoms. This is the flat monohydride, whereas a wafer that was last cleaned in HF is rougher and richer in H.", "method": "Plane-wave PAW DFT, with a dipole correction, a 2×2 k-mesh shifted off Γ and 0.03 eV of Gaussian smearing, from which the energies are extrapolated to none. r²SCAN+rVV10 (cutoff 510 eV) chose the structures. PBEsol (510 eV) and rev-vdW-DF2 (510 eV) relaxed those again wherever they give a value, with no wider search. All are on r²SCAN+rVV10's lattice. In the DFT code each final energy had a search for lower electronic states with collinear spins, which doesn't try every magnetic order. There is no spin–orbit, zero-point or thermal term, and no vibrations were calculated. The free atom is in each method's lowest state, which needn't be the real atom's.", "search": "The learned potentials PET-MAD-S v1.6.0 and PET-OMat-S v1.0.0 (with D3) and a third one relaxed 470 random, grown and altered starts, and any that split or came within 4.3 Å of its periodic image was dropped. r²SCAN+rVV10 at 450 eV on a 1×1 k-mesh shifted off Γ began to relax 20 of their low structures, and went on with 8, of which 4 had the full settings. A potential also chose some of the relaxations' steps, but every structure here ends on DFT's own forces (at most 0.06 eV/Å, or 0.08 in the other relaxed methods).", "definitions": "A cluster is heaped if an atom sits on top of others, or stands over 1.2 Å above one and clearly further from the slab, so an upright one counts. Any other is called flat, and can be tilted, puckered or even three-dimensional. Either may be a saddle. One under which a bond of the slab has parted counts apart, as reacted. Reactions, alloying and defects weren't searched for. But for their difference, the energies are of the lower of flat and heaped, and a positive binding is a gain.", "known_errors": "This method missed our own marks against measurements. In r²SCAN+rVV10, dimers' binding on metals had a median error of 47% (0.09 eV; always guessing the measured median gives 34%), too strong in 6 of 14, with the right sign in 10 of 11 changes over 0.1 eV. Lone atoms' binding, nearly all on metals, had a median error of 26% (0.53 eV; always guessing the measured median gives 15%), too strong in 21 of 26, with the right sign in 48 of 62 changes over 0.1 eV. Whether the flat cluster of six is the lower gave the observed wetting in 50 of 59 pairs, and wrongly said 'wets' in 9 and 'does not wet' in 0, while guessing that metals alone are wetted gets 50. No nitride, silica or passivated face was among these. A search of twice the effort from another seed, on 25 random pairs of this sort, ended over 0.1 eV lower for 8 of 129 structures and as much higher for 1 (by at most 1.2 eV, or 11% of that one's binding against free atoms). It found 6 forms that the first hadn't, and missed 3. With a denser mesh (and a metal one layer thicker) or a wider sheet, the binding per atom of 12 clusters of four against free atoms moved by at most 0.09 eV (2%). Heaped less flat moved by at most 0.11 eV (10% of its mean size), but for one case whose new search missed the lowest heap, by 2.0 eV.", "doubts": ["Some of these results are doubtful; see the notes after them."], "energies_eV": {"heaped less flat, for the whole cluster (positive if flat is lower)": {"r²SCAN+rVV10": 0.28, "PBEsol": 0.49, "rev-vdW-DF2": 0.07}, "binding per atom, against lone adatoms": {"r²SCAN+rVV10": 0.67, "PBEsol": 0.52, "rev-vdW-DF2": 0.6}, "binding of the last atom, against a lone adatom": {"r²SCAN+rVV10": 0.91, "PBEsol": 0.79, "rev-vdW-DF2": 0.7}, "energy per atom over the bulk metal": {"r²SCAN+rVV10": 1.3, "PBEsol": 1.06, "rev-vdW-DF2": 1.17}, "binding per atom, against free atoms": {"r²SCAN+rVV10": 1.87, "PBEsol": 2.02, "rev-vdW-DF2": 1.6}, "binding against two clusters, of 3 and 2 atoms": {"r²SCAN+rVV10": 1.23, "PBEsol": 1.13, "rev-vdW-DF2": 0.93}}, "agreement_on_the_sign": {"heaped less flat, for the whole cluster (positive if flat is lower)": "all 3 methods agree", "binding per atom, against lone adatoms": "all 3 methods agree"}, "structures_in_r²SCAN+rVV10": {"surface_cell_ang": [[10.87, 0.0], [0.0, 10.87]], "flat": {"shape": "planar", "raised_atoms": 0, "distances_between_neighbours_ang": [2.61, 2.61, 2.68, 2.68, 2.69, 2.69], "each_atom's_nearest_in_the_slab_ang": ["H 2.10", "H 2.14, H 2.25, Si 2.66, Si 2.73, Si 2.82", "H 1.90, Si 2.61, Si 2.89", "H 1.90, Si 2.61, Si 2.89", "H 2.14, H 2.25, Si 2.66, Si 2.73, Si 2.82"], "heights_over_the_clean_slab's_highest_atom_but_H_ang": [1.98, 1.34, 1.52, 1.51, 1.34], "largest_move_of_a_slab_atom_but_H_ang": 0.22, "bader_charge_e": 0.2, "atoms'_Hirshfeld_moments_muB": [0.0, 0.0, 0.0, 0.0, 0.0], "moment_of_the_cell_muB": 0.0, "work_function_eV": 3.44, "binding_within_the_cluster_lifted_off_and_frozen_eV": 6.5, "binding_of_that_frozen_cluster_to_the_slab_eV": 2.86, "distance_to_its_periodic_image_ang": 6.1, "atoms_from_its_middle_ang": ["Ag 0.27 -0.27 0.44", "Ag 0.40 2.33 -0.20", "Ag -0.96 -2.62 -0.02", "Ag 2.62 0.96 -0.02", "Ag -2.33 -0.40 -0.20"], "nearest_slab_atoms_ang": ["H -1.25 -4.50 -0.14", "H 4.50 1.25 -0.14", "H 1.71 -1.71 -0.08", "H 1.20 4.31 -0.16", "H -4.31 -1.20 -0.16", "H -1.78 1.78 -0.11", "Si 4.66 0.86 -1.65", "Si -0.86 -4.66 -1.64", "Si -2.78 0.08 -2.77", "Si -0.08 2.78 -2.77", "Si 0.88 4.61 -1.63", "Si -4.61 -0.88 -1.63", "Si -2.00 2.00 -1.62", "Si 2.79 -0.09 -2.71", "Si 0.09 -2.79 -2.71", "Si 1.97 -1.97 -1.56"]}, "heaped": {"shape": "three-dimensional", "raised_atoms": 2, "distances_between_neighbours_ang": [2.62, 2.65, 2.66, 2.68, 2.68, 2.75], "each_atom's_nearest_in_the_slab_ang": ["H 1.98, Si 2.64, Si 2.74, Si 3.03", "H 2.52, H 2.55", "H 1.99, Si 2.64, Si 2.73, Si 3.00", "Si 2.66, Si 2.66, H 2.96, H 2.96", "H 3.17, H 3.17"], "heights_over_the_clean_slab's_highest_atom_but_H_ang": [1.44, 2.33, 1.42, 0.58, 3.21], "largest_move_of_a_slab_atom_but_H_ang": 0.13, "bader_charge_e": 0.1, "atoms'_Hirshfeld_moments_muB": [0.0, 0.0, 0.0, 0.1, 0.1], "moment_of_the_cell_muB": 1.0, "highest_filled_and_lowest_empty_level_on_the_mesh_from_the_vacuum_eV": [-3.63, -3.53], "binding_within_the_cluster_lifted_off_and_frozen_eV": 6.06, "binding_of_that_frozen_cluster_to_the_slab_eV": 3.02, "distance_to_its_periodic_image_ang": 7.3, "atoms_from_its_middle_ang": ["Ag 2.50 0.66 -0.36", "Ag 0.05 0.04 0.53", "Ag 0.63 2.49 -0.37", "Ag -1.46 -1.46 -1.22", "Ag -1.72 -1.72 1.42"], "nearest_slab_atoms_ang": ["H 4.40 1.21 -0.38", "H 1.21 4.40 -0.38", "H -1.70 1.66 -0.34", "H 1.66 -1.70 -0.34", "Si 4.67 0.83 -1.86", "Si 0.83 4.67 -1.86", "Si -2.76 0.06 -2.97", "Si 0.06 -2.76 -2.97", "Si -0.09 2.79 -2.98", "Si 2.79 -0.09 -2.98", "H -4.29 -1.26 -0.38", "H -1.26 -4.29 -0.38", "Si -1.96 1.96 -1.80", "Si 1.95 -1.96 -1.79", "Si -1.34 -1.34 -4.28", "Si -4.57 -0.90 -1.81", "Si -0.90 -4.57 -1.81"]}}, "lone_adatom": {"binding_against_the_free_atom_eV": {"r²SCAN+rVV10": 1.2, "PBEsol": 1.51, "rev-vdW-DF2": 1.0}, "in_r²SCAN+rVV10": {"each_atom's_nearest_in_the_slab_ang": ["Si 2.73, Si 2.74, Si 2.85, Si 2.85, H 2.91, H 2.91"], "heights_over_the_clean_slab's_highest_atom_but_H_ang": [-0.35], "largest_move_of_a_slab_atom_but_H_ang": 0.09, "bader_charge_e": 0.02, "atoms'_Hirshfeld_moments_muB": [0.2], "moment_of_the_cell_muB": 1.0, "highest_filled_and_lowest_empty_level_on_the_mesh_from_the_vacuum_eV": [-3.82, -3.69]}}, "free_atom's_unpaired_electrons": {"r²SCAN+rVV10": 1.0, "PBEsol": 1.0, "rev-vdW-DF2": 1.0, "HSE06+D3(BJ)": 1.0}, "bulk_metal_cohesive_energy_eV": {"r²SCAN+rVV10": 3.17, "PBEsol": 3.09, "rev-vdW-DF2": 2.77}, "clean_slab_in_r²SCAN+rVV10": {"band_edges_from_the_vacuum_on_a_2x2_mesh_through_Gamma_eV": [-5.19, -3.77]}, "other_runs": "Those of the lone adatom, the clean slab and the other references are in this pair's record of two atoms, and each smaller cluster's in its own.", "notes_on_the_results": {"doubts": ["With 4 Ag a reacted structure lies lower in r²SCAN+rVV10, so the intact ones that the energies use are only metastable."]}, "run_times": ["relaxations with a learned potential, and not DFT, 5 runs (85 atoms): 1 to 24 s each on one shared H100.", "search for a cluster's structures on the learned potential PET-MAD-S v1.6.0 (85 atoms): 395 s on 8 vCPUs (Intel Xeon).", "search for a cluster's structures on the learned potential PET-OMat-S v1.0.0 (85 atoms): 412 s on 8 vCPUs (AMD EPYC).", "r²SCAN+rVV10 points of a first look at a cluster, in the DFT code, 9 runs (85 atoms): 59 to 205 s each on 8 vCPUs (AMD EPYC, AMD EPYC 9755, Intel Xeon).", "r²SCAN+rVV10 points of a first look at a cluster (first steps chosen on PET-OMat-S v1.0.0, corrected to them), in the DFT code, 6 runs (85 atoms): 66 to 116 s each on 8 vCPUs (AMD EPYC, AMD EPYC 9755).", "r²SCAN+rVV10 points of a first look at a cluster (first steps chosen on PET-MAD-S v1.6.0, corrected to them), in the DFT code, 5 runs (85 atoms): 78 to 157 s each on 8 vCPUs (AMD EPYC, AMD EPYC 9755, Intel Xeon).", "r²SCAN+rVV10 points that relax a cluster (first steps chosen on PET-OMat-S v1.0.0, corrected to them), in the DFT code, 2 runs (85 atoms): 43 to 51 s each on 8 vCPUs (AMD EPYC, AMD EPYC 9755).", "r²SCAN+rVV10 points that relax a cluster (first steps chosen on PET-MAD-S v1.6.0, corrected to them), in the DFT code, 3 runs (85 atoms): 43 to 125 s each on 8 vCPUs (AMD EPYC, Intel Xeon).", "r²SCAN+rVV10 points that relax a cluster, in the DFT code, 3 runs (85 atoms): 38 to 253 s each on 8 vCPUs (AMD EPYC, AMD EPYC 9755).", "r²SCAN+rVV10 points that relax a cluster, with the search for lower states (first steps chosen on PET-OMat-S v1.0.0, corrected to them), in the DFT code, 2 runs (85 atoms): 221 to 353 s each on 16 vCPUs (AMD EPYC, Intel Xeon 6975P-C).", "r²SCAN+rVV10 points that relax a cluster, with the search for lower states (first steps chosen on PET-MAD-S v1.6.0, corrected to them), in the DFT code, 2 runs (85 atoms): 251 to 327 s each on 16 vCPUs (AMD EPYC, Intel Xeon).", "PBEsol points that relax a cluster, with the search for lower states (first steps chosen on PET-OMat-S v1.0.0, corrected to them), in the DFT code (85 atoms): 258 s on 16 vCPUs (Intel Xeon).", "rev-vdW-DF2 points that relax a cluster, with the search for lower states (first steps chosen on PET-OMat-S v1.0.0, corrected to them), in the DFT code (85 atoms): 114 s on 16 vCPUs (AMD EPYC).", "r²SCAN+rVV10 single points of a cluster lifted off its slab, with the search for lower states, in the DFT code, 2 runs (5 atoms): 76 to 210 s each on 8 vCPUs (AMD EPYC).", "PBEsol points that relax a cluster, with the search for lower states (first steps chosen on PET-MAD-S v1.6.0, corrected to them), in the DFT code (85 atoms): 294 s on 16 vCPUs (Intel Xeon).", "rev-vdW-DF2 points that relax a cluster, with the search for lower states (first steps chosen on PET-MAD-S v1.6.0, corrected to them), in the DFT code (85 atoms): 140 s on 16 vCPUs (AMD EPYC)."]}